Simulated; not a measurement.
{"material": "NiSi", "structure_type": "MnP type", "space_group": "Pnma (62)", "method": "Plane-wave PAW DFT, on a perfect, fully ordered crystal. r²SCAN, PBEsol and RPBE each relaxed it at 0 K within its space group, and searched its primitive cell for a lower electronic or magnetic state. Each keeps its own lattice. The main method is r²SCAN, whose lattice and moments any further method takes, with no such search. Spin–orbit coupling is left out unless it's named. The values are thermal means at 295 K over the interpolated bands' Fermi surface, of both spins. ρλ is the resistivity times the mean free path if every state has the same path, and at equal specularity and reflection a lower one usually means that walls and grain boundaries cost less. Its mean is that of the mean conductivity. The ballistic conductance is per area of the named plane. Sheets are counted in the double-zone scheme where the space group sticks bands together. These values have no lab check of their own.", "conventional_cell_by_method": {"r²SCAN": {"a_A": 5.111, "b_A": 3.3447, "c_A": 5.5689}, "PBEsol": {"a_A": 5.1007, "b_A": 3.3578, "c_A": 5.5126}, "RPBE": {"a_A": 5.2142, "b_A": 3.3772, "c_A": 5.6696}}, "primitive_cell_in_r²SCAN": {"vectors_A": [[5.111, 0.0, 0.0], [0.0, 3.3447, 0.0], [0.0, 0.0, 5.5689]], "fractional_sites": [["Ni", 0.0077, 0.25, 0.6889], ["Ni", 0.4923, 0.75, 0.1889], ["Ni", 0.9923, 0.75, 0.3111], ["Ni", 0.5077, 0.25, 0.8111], ["Si", 0.1788, 0.25, 0.0834], ["Si", 0.3212, 0.75, 0.5834], ["Si", 0.8212, 0.75, 0.9166], ["Si", 0.6788, 0.25, 0.4166]]}, "by_method": {"r²SCAN": {"rho_lambda_1e-16_ohm_m2": {"along a": 10.6, "along b": 13.1, "along c": 14.6, "mean": 12.6}, "ballistic_conductance_1e15_S_m2": {"(001)": 0.509, "(100)": 0.641, "(010)": 0.564, "(110)": 0.605, "(101)": 0.624, "(011)": 0.563, "(111)": 0.612, "mean over all planes": 0.598}, "area_of_both_spins_per_A2": 24.4, "mean_speed_1e5_m_s": 7.55, "states_per_eV_and_atom": 0.248}, "PBEsol": {"rho_lambda_1e-16_ohm_m2": {"along a": 10.8, "along b": 12.9, "along c": 14.6, "mean": 12.6}, "ballistic_conductance_1e15_S_m2": {"(001)": 0.508, "(100)": 0.631, "(010)": 0.57, "(110)": 0.607, "(101)": 0.622, "(011)": 0.565, "(111)": 0.612, "mean over all planes": 0.596}, "area_of_both_spins_per_A2": 24.3, "mean_speed_1e5_m_s": 7.35, "states_per_eV_and_atom": 0.252}, "RPBE": {"rho_lambda_1e-16_ohm_m2": {"along a": 10.5, "along b": 13.0, "along c": 15.0, "mean": 12.6}, "ballistic_conductance_1e15_S_m2": {"(001)": 0.5, "(100)": 0.644, "(010)": 0.566, "(110)": 0.609, "(101)": 0.625, "(011)": 0.563, "(111)": 0.613, "mean over all planes": 0.597}, "area_of_both_spins_per_A2": 24.3, "mean_speed_1e5_m_s": 7.0, "states_per_eV_and_atom": 0.281}, "r²SCAN with spin–orbit coupling": {"rho_lambda_1e-16_ohm_m2": {"along a": 10.6, "along b": 13.2, "along c": 14.6, "mean": 12.6}, "ballistic_conductance_1e15_S_m2": {"(001)": 0.509, "(100)": 0.638, "(010)": 0.559, "(110)": 0.602, "(101)": 0.623, "(011)": 0.56, "(111)": 0.609, "mean over all planes": 0.595}, "area_of_both_spins_per_A2": 24.3, "mean_speed_1e5_m_s": 7.53, "states_per_eV_and_atom": 0.248}, "LAK": {"rho_lambda_1e-16_ohm_m2": {"along a": 10.8, "along b": 13.2, "along c": 14.5, "mean": 12.6}, "ballistic_conductance_1e15_S_m2": {"(001)": 0.51, "(100)": 0.631, "(010)": 0.559, "(110)": 0.599, "(101)": 0.619, "(011)": 0.559, "(111)": 0.607, "mean over all planes": 0.593}, "area_of_both_spins_per_A2": 24.2, "mean_speed_1e5_m_s": 7.48, "states_per_eV_and_atom": 0.249}, "TASK": {"rho_lambda_1e-16_ohm_m2": {"along a": 10.8, "along b": 13.4, "along c": 14.5, "mean": 12.7}, "ballistic_conductance_1e15_S_m2": {"(001)": 0.512, "(100)": 0.633, "(010)": 0.553, "(110)": 0.593, "(101)": 0.618, "(011)": 0.556, "(111)": 0.603, "mean over all planes": 0.591}, "area_of_both_spins_per_A2": 24.1, "mean_speed_1e5_m_s": 7.95, "states_per_eV_and_atom": 0.233}, "HSE06": {"rho_lambda_1e-16_ohm_m2": {"along a": 10.8, "along b": 12.7, "along c": 14.6, "mean": 12.5}, "ballistic_conductance_1e15_S_m2": {"(001)": 0.51, "(100)": 0.63, "(010)": 0.574, "(110)": 0.61, "(101)": 0.622, "(011)": 0.571, "(111)": 0.616, "mean over all planes": 0.598}, "area_of_both_spins_per_A2": 24.4, "mean_speed_1e5_m_s": 9.54, "states_per_eV_and_atom": 0.195}}, "mean_rho_lambda": {"range_across_methods_as_percent_of_their_mean": 1.2, "over_copper's_in_the_same_functional": {"r²SCAN": 1.91, "PBEsol": 1.93, "RPBE": 1.82, "r²SCAN with spin–orbit coupling": 1.91, "LAK": 1.92, "TASK": 1.93, "HSE06": 1.9}}, "sheets_in_r²SCAN_at_0_K_with_at_least_1_percent_of_the_area": [{"copies": 1, "form": "open", "percent_of_the_area": 49.0, "mean_speed_1e5_m_s": 8.29}, {"copies": 2, "form": "closed, around electrons", "percent_of_the_area": 51.0, "mean_speed_1e5_m_s": 6.8}], "percent_of_the_projected_states_within_0.1_eV_of_the_Fermi_level_in_r²SCAN": {"Ni s": 1, "Ni p": 3, "Ni d": 50, "Si s": 9, "Si p": 35, "Si d": 1}, "run_times": ["r²SCAN relaxation of the crystal, with a search for lower electronic states, in the DFT code (8 atoms): 132 s on 16 vCPUs (AMD EPYC).", "PBEsol relaxation of the crystal, with a search for lower electronic states, in the DFT code (8 atoms): 44 s on 32 vCPUs (AMD EPYC).", "RPBE relaxation of the crystal, with a search for lower electronic states, in the DFT code (8 atoms): 56 s on 32 vCPUs (AMD EPYC).", "r²SCAN Fermi surface, in the DFT code (8 atoms): 22 s on 16 vCPUs (AMD EPYC).", "PBEsol Fermi surface, in the DFT code (8 atoms): 11 s on 16 vCPUs (AMD EPYC).", "RPBE Fermi surface, in the DFT code (8 atoms): 10 s on 16 vCPUs (AMD EPYC).", "r²SCAN with spin–orbit coupling Fermi surface, in the DFT code (8 atoms): 47 s on 16 vCPUs (AMD EPYC).", "LAK Fermi surface, in the DFT code (8 atoms): 14 s on 16 vCPUs (AMD EPYC).", "TASK Fermi surface, in the DFT code (8 atoms): 15 s on 16 vCPUs (AMD EPYC).", "HSE06 Fermi surface, in the DFT code (8 atoms): 35 s on 16 vCPUs (AMD EPYC)."]}